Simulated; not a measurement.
{"formula": "Na3TcO4", "space_group": "P2/c", "property": "magnetic ordering temperature, exchange couplings and magnons", "method": {"name": "r²SCAN fit to collinear orders' energies, with a classical Monte Carlo", "program": "The DFT code and UppASD 6.0.2", "known_error": "On insulators in our tests, it came within a quarter of the measured ordering temperature for 8 of 17, and was mostly too high."}, "notes": ["These values belong to the calculated collinear order, which may well not be the real one, and another order would have others.", "The couplings are from the energies of collinear orders, with the relaxed crystal held. 17 runs were made, in cells of up to 32 atoms. The k-meshes have 96 to 192 points.", "The model leaves out anisotropy, which can hold a collinear order against a small gain.", "The Curie–Weiss temperature is much rougher than an ordering temperature, and can have the wrong sign where couplings compete.", "A coupling's neighbours are the number of such pairs that an atom of its first site has, on average.", "With the same couplings, quantum spins S would have mean-field and Curie–Weiss temperatures (S + 1)/S times as large as these classical ones.", "The remaining notes are on the crystal's structure and ground state.", "r²SCAN can choose the wrong magnetic order, or give one to a crystal that really has none."], "caution": "The crystal's structure or ground state is in some doubt; see the notes after the results.", "values": {"curie_temperature_K": null, "mean_field_temperature_K": null, "curie_weiss_temperature_K": 88, "model_keeps_the_order": false, "magnon_bandwidth_meV": null, "mean_spins_with_what_they_induce_μB": {"Tc": 2.0}, "chief_couplings": [{"pair": "Tc–Tc", "distance_Å": 3.18, "neighbours": 2, "J_meV": 17.3}, {"pair": "Tc–Tc", "distance_Å": 5.42, "neighbours": 2, "J_meV": -8.0}, {"pair": "Tc–Tc", "distance_Å": 5.47, "neighbours": 2, "J_meV": 2.0}, {"pair": "Tc–Tc", "distance_Å": 5.65, "neighbours": 2, "J_meV": 0.38}, {"pair": "Tc–Tc", "distance_Å": 5.69, "neighbours": 2, "J_meV": -0.6}, {"pair": "Tc–Tc", "distance_Å": 6.4, "neighbours": 2, "J_meV": 0.21}]}, "structure": {"cell": {"a": 5.689, "b": 6.402, "c": 5.425, "beta": 110.07}, "sites": [["Na", "2e", 0, 0.1167, 0.25], ["Na", "2e", 0, 0.6222, 0.25], ["Na", "2f", 0.5, 0.3813, 0.25], ["Tc", "2f", 0.5, 0.8709, 0.25], ["O", "4g", 0.278, 0.3281, 0.5412], ["O", "4g", 0.3039, 0.1038, 1.0037]], "relaxed_in": "r²SCAN", "starting_structure": "a guess, made by putting other elements into another crystal's structure, and relaxing or resizing it with learned potentials"}, "ground_state": {"method": "r²SCAN", "program": "dft", "energy_above_hull_meV_per_atom": 0, "magnetic_order": "ferromagnetic", "kind_of_order_is_decided_in_this_method": false}, "notes_on_the_results": {"notes": ["They are fitted to E = −Σ J e·e over pairs of unit vectors, so a positive J favours parallel spins. There are 7 couplings, out to 6.4 Å, which take in those of longer bonds. Of the couplings, 1 is too small to tell from none, and taken as none. The fit misses the energies by 0.11 meV per spin, where those energies span 40 meV per spin. In this method it is a metal, whose couplings can reach much further than these cells show, so the fit is rougher than an insulator's.", "All of one atom's couplings add up to: Tc +22.7 meV.", "Cooled in UppASD, the model ends in a spiral with a period of about 13 Å, 3.1 meV per spin below this order. That gain is 21.7% of the cooled state's energy. In that state the Tc–Tc pairs at 3.18 Å that are parallel in this order have a mean cosine of +0.59, and the Tc–Tc pairs at 5.42 Å that are parallel in this order have a mean cosine of −0.31.", "In a classical Monte Carlo (UppASD) the cooled state orders at 32 K, against 111 K in mean field. Since that state isn't the collinear order that was calculated, neither of its temperatures is given as a value.", "The remaining notes are on the crystal's structure and ground state.", "Learned potentials relaxed some other structures of this formula and put them higher, and DFT didn't calculate them, so one may still be lower.", "The magnetic order is undecided, since the lowest states are too close to rank with confidence.", "The gap depends on the order: in r²SCAN and on the same k-points, another state, with opposed spins and no net moment, has a gap of 0.43 eV.", "Without a U, the gap in r²SCAN of a compound with moments on an open d shell can be several times too narrow."]}, "run_times": {"this_property": ["r²SCAN single point, 17 runs (spin-polarised): from 8 s (32 atoms, 96 k-points) to 50 s (32 atoms, 108 k-points) on 16 vCPUs, summing to 7.4 min.", "UppASD, classical Heisenberg Monte Carlo temperature scan with the model's ground state (2 spins and 12 couplings per cell, supercells of some thousands of spins): 25 s on 16 vCPUs (Intel Xeon).", "Together these used 2.1 vCPU-hours."]}}